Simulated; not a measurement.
{"material": "Cmcm Sr₃Sn₂O₇(100) on Fm-3m NaCl(100)", "family": "junctions of semiconductors and insulators", "design": {"substrate": "NaCl", "film": "Sr3Sn2O7", "fit": 1}, "method": "One abrupt interface between two stoichiometric slabs in vacuum, at 0 K, with the film strained to the substrate. Indices are on the axes of each space group's standard setting. Each crystal was relaxed beforehand in r²SCAN+rVV10 in VASP. The learned potential PET-MAD ranked its faces and endings, and with D3 chose the arrangement, and but for magnetic metals and some other magnets set the film's thinning and inner displacements and each slab's far face, which DFT holds as they are. r²SCAN+rVV10 in our DFT code (PAW, 480 eV, dipole correction) relaxed up to 6 Å on each side of the interface, and the same atoms of each slab alone, for up to three pairs of endings. The values are those of the pair with the highest work of separation less the cost of its two cuts, which is the potential's less what the bare slabs gain in DFT. Band edges are those of the unstrained bulk crystals in HSE06, plus any spin–orbit shift from r²SCAN in VASP, lined up by the atoms' potentials in each slab's middle, and followed to the interface along any field there.", "check_against_measurements": {"summary": "The valence offsets were compared with published measurements on 103 pairs, whatever face was measured, and the conduction offsets on 40, many of them derived from measured gaps. They were 0.91 and 0.93 eV off (root mean square). Half of the valence offsets were within 0.38 eV, but 19 missed by over 1 eV, and the worst by 3.9 eV. Sorted afterwards, those with a face that is said to be made neutral by a partly filled plane, or with a warning of a field, did no better than predicting no change, and those with a gap of over 6 eV were about 1.2 eV off. The work and the dipole are unchecked. About a fifth of the library was added after this comparison: most of its magnets, ordered alloys and semimetals, every crystal of over 24 atoms, and those with Pr, Nd or a noble gas.", "properties": {"valence offset": {"bar": "missed, with a mean error in a change of 0.92 eV, against a bar of 0.35 and 1.76 for predicting no change", "least_change_taken_as_resolved": "0.95 eV"}, "conduction offset": {"bar": "missed, with a mean error in a change of 0.70 eV, against a bar of 0.35 and 1.42 for predicting no change", "least_change_taken_as_resolved": "0.95 eV"}}}, "known_limit": "Our DFT code often warns that a k-mesh, which is shifted off Γ, lacks the crystal's symmetry. For 107 bulk crystals with that warning, the HSE06 gaps were within 0.1 eV of VASP's. Its effect on the slabs is untested.", "warnings": ["Nothing tests how far the two crystals would react in time, or whether this interface could be grown. Other faces, endings or oxygen contents can give very different values."], "substrate": {"formula": "NaCl", "space_group": "Fm-3m", "lattice_lengths_A": [5.551, 5.551, 5.551], "face": "(100)", "cells_in_the_ending": 1, "outer_planes_before_relaxing": "NaCl, NaCl at 2.8 Å", "on_the_relaxed_bare_face": "each element's outermost atom lies at a depth of 0.0 Å for Cl and 0.1 Å for Na", "hse06_gap_eV": 6.69, "r2scan_rvv10_gap_without_spin_orbit_coupling_eV": 6.02, "spin_orbit_coupling_included": false, "bare_ionisation_energy_eV": 7.55, "bare_electron_affinity_eV": 0.87}, "film": {"formula": "Sr3Sn2O7", "space_group": "Cmcm", "lattice_lengths_A": [20.533, 5.791, 5.709], "face": "(100)", "cells_in_the_ending": 1, "outer_planes_before_relaxing": "Sr₂O₂, Sn₂O₂ at 1.9 Å, O₂ at 2.3 Å", "on_the_relaxed_bare_face": "each element's outermost atom lies at a depth of 0.0 Å for O, 0.1 Å for Sr and 2.1 Å for Sn", "note": "The lattice lengths are the unstrained crystal's, and the bare levels the strained film's.", "hse06_gap_eV": 4.13, "r2scan_rvv10_gap_without_spin_orbit_coupling_eV": 3.16, "spin_orbit_coupling_included": true, "bare_ionisation_energy_eV": 5.0, "bare_electron_affinity_eV": 0.87}, "fit": "1 cell of Sr₃Sn₂O₇(100) on 2 of NaCl(100), with [010] along [001], in 30.8 Å² and 76 atoms; the film is strained by −2.8% and −4.1% in the plane and +3.1% along its normal", "values": {"valence_offset_eV": 1.3, "conduction_offset_eV": -1.25, "work_of_separation_J_per_m2": 0.87, "shortest_distance_across_A": 2.42, "interface_dipole_eV": -1.25, "alignment": "straddling (type I), with the lower conduction edge in Sr₃Sn₂O₇ and the higher valence edge in Sr₃Sn₂O₇"}, "standard_errors": {}, "definitions": {"valence_offset_eV": "The film's valence edge less the substrate's.", "conduction_offset_eV": "The film's conduction edge less the substrate's.", "work_of_separation_J_per_m2": "The energy to part the interface into two relaxed slabs, with the film still strained.", "shortest_distance_across_A": "The shortest distance between an atom of the substrate and one of the film.", "interface_dipole_eV": "How far joining raises the film's levels against the substrate's, from where a common vacuum level puts them."}, "search": ["the learned potential PET-MAD, with D3's dispersion, relaxed 32 placings, and has a work of separation of 0.96 J/m² for this one", "NaCl ends, before relaxing and in one cell of its face, in NaCl, NaCl at 2.8 Å", "Sr₃Sn₂O₇ ends, before relaxing and in one cell of its face, in Sr₂O₂, Sn₂O₂ at 1.9 Å, O₂ at 2.3 Å"], "other_endings": [], "bonding": "shortest distance across 2.42 Å (O–Na, the film's atom first); contacts within 1.17 times their covalent radii and 0.7 Å of both atoms' shortest: O–Na 6.5 per nm² at 2.42 Å, Sr–Cl 6.5 per nm² at 2.88 Å", "structure": {"cell_A": [[3.925, 3.925, 0.0], [-3.925, 3.925, 0.0], [0.0, 0.0, 51.2]], "symbols": "Na Cl Na Cl Na Cl Na Cl Na Cl Na Cl Na Cl Na Cl Na Cl Na Cl Na Cl Na Cl Na Cl Na Cl O O Sr Sr O O Sn Sn O O Sr Sr O O O O Sn Sn O O Sr Sr O O O O Sr Sr O O Sn Sn O O Sr Sr O O O O Sn Sn O O Sr Sr O O", "substrate_atoms": 28, "positions_from_the_learned_potential_A": [[-3.92, 3.92, 6.61], [-1.96, 5.89, 6.51], [-1.95, 5.89, 9.32], [0.0, 3.92, 9.35], [0.0, 0.0, 12.12], [1.96, 1.96, 12.12], [1.96, 1.96, 14.89], [-0.0, 3.93, 14.89], [0.0, 0.0, 17.67], [1.96, 1.96, 17.67], [1.96, 1.97, 20.4], [3.92, 3.93, 20.49], [3.89, 3.91, 23.4], [1.94, 1.95, 23.14], [0.0, 3.92, 6.61], [-1.96, 1.96, 6.51], [-1.95, 1.97, 9.32], [-3.92, 3.92, 9.35], [0.0, 3.93, 12.12], [1.96, 5.89, 12.12], [-1.96, 1.96, 14.89], [3.93, 3.93, 14.89], [0.0, 3.93, 17.67], [1.96, 5.89, 17.67], [-1.96, 1.97, 20.4], [0.0, 3.94, 20.49], [0.02, 3.97, 23.41], [-1.94, 2.0, 23.14], [-1.73, 2.15, 44.69], [-2.13, 5.66, 44.69], [0.0, 3.88, 44.55], [-3.86, 3.94, 44.55], [1.99, 3.91, 42.94], [0.03, 5.87, 42.92], [-1.93, 1.94, 42.64], [-1.93, 5.87, 42.64], [0.03, 1.95, 42.31], [-1.93, 3.91, 42.3], [-3.86, 3.94, 40.57], [-0.0, 3.88, 40.57], [-1.68, 6.13, 40.58], [1.75, 5.61, 40.58], [0.03, 1.95, 38.83], [-1.93, 3.91, 38.83], [-1.93, 5.88, 38.52], [-1.93, 1.94, 38.52], [2.0, 3.91, 38.23], [0.04, 5.87, 38.24], [-3.88, 3.91, 36.58], [0.03, 3.9, 36.58], [-2.12, 5.68, 36.43], [-1.74, 2.14, 36.43], [0.22, 4.1, 34.15], [-0.15, 7.64, 34.15], [-1.94, 1.94, 34.0], [-1.92, 5.88, 34.0], [0.04, 1.95, 32.35], [-1.93, 3.91, 32.34], [0.03, 3.91, 32.07], [-3.89, 3.91, 32.07], [2.0, 3.91, 31.75], [0.03, 5.87, 31.75], [-1.88, 5.85, 30.01], [2.02, 5.82, 30.01], [0.21, 0.22, 30.0], [-0.2, 3.73, 30.0], [1.97, 3.54, 28.13], [0.41, 5.9, 28.13], [0.01, 0.02, 27.92], [-0.0, 3.93, 27.92], [-0.42, 1.97, 27.79], [-1.95, 4.37, 27.8], [1.93, 2.08, 26.01], [1.86, 5.94, 26.01], [-0.08, 7.71, 25.84], [0.15, 4.03, 25.84]], "relaxed_positions_A": [[-3.92, 3.92, 6.61], [-1.96, 5.89, 6.51], [-1.95, 5.89, 9.32], [0.0, 3.92, 9.35], [0.0, 0.0, 12.12], [1.96, 1.96, 12.12], [1.96, 1.96, 14.89], [0.0, 3.93, 14.89], [0.0, 0.0, 17.67], [1.96, 1.96, 17.67], [1.96, 1.96, 20.41], [3.92, 3.93, 20.49], [3.9, 3.92, 23.43], [1.94, 1.95, 23.15], [0.0, 3.92, 6.61], [-1.96, 1.96, 6.51], [-1.95, 1.97, 9.32], [-3.92, 3.92, 9.35], [0.0, 3.93, 12.12], [1.96, 5.89, 12.12], [-1.96, 1.96, 14.89], [3.93, 3.93, 14.89], [0.0, 3.93, 17.67], [1.96, 5.89, 17.67], [-1.96, 1.97, 20.41], [0.0, 3.94, 20.49], [0.02, 3.96, 23.43], [-1.94, 1.99, 23.15], [-1.74, 2.15, 44.71], [-2.13, 5.66, 44.71], [0.0, 3.88, 44.56], [-3.87, 3.93, 44.56], [1.99, 3.91, 42.95], [0.03, 5.87, 42.94], [-1.93, 1.94, 42.66], [-1.93, 5.87, 42.66], [0.03, 1.95, 42.32], [-1.93, 3.91, 42.31], [-3.86, 3.94, 40.58], [-0.0, 3.88, 40.58], [-1.68, 6.13, 40.59], [1.74, 5.61, 40.59], [0.03, 1.95, 38.84], [-1.93, 3.91, 38.85], [-1.93, 5.87, 38.53], [-1.93, 1.94, 38.53], [2.0, 3.91, 38.25], [0.03, 5.87, 38.25], [-3.88, 3.91, 36.6], [0.03, 3.9, 36.6], [-2.12, 5.68, 36.45], [-1.74, 2.14, 36.44], [0.22, 4.1, 34.16], [-0.15, 7.64, 34.16], [-1.94, 1.94, 34.01], [-1.92, 5.87, 34.01], [0.04, 1.94, 32.36], [-1.93, 3.9, 32.35], [0.03, 3.9, 32.08], [-3.89, 3.91, 32.08], [2.0, 3.91, 31.77], [0.03, 5.87, 31.76], [-1.88, 5.86, 30.02], [2.01, 5.82, 30.02], [0.21, 0.22, 30.01], [-0.19, 3.73, 30.01], [1.97, 3.54, 28.13], [0.4, 5.9, 28.13], [0.01, 0.02, 27.93], [-0.0, 3.93, 27.93], [-0.43, 1.97, 27.81], [-1.96, 4.37, 27.81], [1.93, 2.07, 26.02], [1.86, 5.94, 26.02], [-0.07, 7.72, 25.85], [0.14, 4.02, 25.85]], "largest_force_eV_per_A": 0.038}, "notes_on_the_results": {"warnings": ["In the slab of Sr₃Sn₂O₇, the elements' potentials have shifted from the bulk's by amounts that differ by 0.29 eV, and their mean places its edges."]}, "run_times": ["structure search with the learned potential PET-MAD and D3 (76 atoms): 263 s on 16 vCPUs (AMD EPYC).", "r²SCAN+rVV10 potentials and edges of a bulk crystal in our DFT code, 2 runs (2 to 24 atoms): 4 to 11 s each on 16 vCPUs (AMD EPYC).", "HSE06 band edges of a bulk crystal in our DFT code (2 atoms): 5 s on 16 vCPUs (Intel Xeon).", "HSE06 band edges of a bulk crystal in our DFT code (24 atoms): 8 s on 60 vCPUs (AMD EPYC).", "r²SCAN+rVV10 relaxation of a slab in our DFT code, 3 runs (28 to 76 atoms): 34 to 410 s each on 16 vCPUs (Intel Xeon).", "r²SCAN+rVV10 single point of a slab in our DFT code, 3 runs (28 to 76 atoms): 14 to 85 s each on 16 vCPUs (Intel Xeon)."]}